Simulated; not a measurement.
{"title": "Diffusion of He through RhAl, as an interstitial", "series": ["He in intermetallic compounds, between the sites", "Light impurities in RhAl, between the sites"], "method": "Plane-wave PAW DFT in VASP 6.6.1, in a neutral periodic cell of the ideal crystal, of fixed size, with no spin–orbit coupling. The supercells have no spin, though PBEsol tested the guest's main structures for a moment. The learned potentials PET-MAD-S 1.6 and PET-OMAD-S 1.0 proposed structures and shaped the optimiser's steps, and give none of the values. r²SCAN relaxed them with quicker settings: a coarse 2×2×2 k-mesh, a smearing of 0.2 eV, a cutoff of 400 eV, and softer PAW datasets, some with fewer semicore shells. Those also gave the guest's force constants, by central differences with the host held still. Its final energies are single points at 500 eV, with the recommended or harder datasets, on a 5×5×5 mesh in the coarse mesh's density (Harris's energy), extrapolated from a smearing of 0.1 eV to none. For those each structure was given any symmetry that it had within 0.1 Å, and stretched to those datasets' lattice, which was relaxed at 800 eV. r²SCAN+rVV10, PBEsol and RPBE gave single points at those structures on the coarse mesh, stretched to each one's own lattice (for r²SCAN+rVV10 only to first order, by the pressure), and take r²SCAN's correction for the mesh and its force constants. Each relaxed its own gases and elements.", "search": "Between them the potentials found 7 forms and tried 72 paths. r²SCAN's runs on those that could matter numbered 12 for single points, 3 for relaxations and 8 for searches for saddles. Each new saddle that converged was followed down to its ends. Twenty random cases were searched again, harder and from another seed but with the same potentials. They gave no path that was over 0.02 eV (1%) lower. The guest may push out a host atom that stays near, but the crystal has no other defect. In a real film, grain boundaries are often much faster than the lattice.", "definitions": "A migration barrier is the highest saddle of the lowest path found on which the guest can travel without end in those directions, over its lowest form. Directions are on the conventional cell's three axes. The diffusivity is a lone interstitial's, from harmonic transition-state theory for each hop found, summed over the crystal's network of them. It counts only the guest's own vibrations, and leaves out the host's, tunnelling, recrossing, expansion, melting and changes of phase. The theory fails where a barrier is under a few kT, and an error of 0.1 eV is 0.75 decades at 400 °C. The activation energy and D₀ are those of the tangent to ln D against 1/kT. The permeability is the interstitials' steady flux times a film's thickness, with 1 bar of each named gas on one side and no guest on the other. It assumes a dilute solution, surfaces in equilibrium with the gases, and that no compound of the guest forms, so under a reactive gas it's only a coefficient, to be scaled down to the guest's real activity. A relaxation volume is the defect's swelling of the crystal at a fixed shape: the rise in the cell's pressure times its volume, over the bulk modulus for an even scaling of the perfect crystal. A free crystal's can differ much where the crystal is anisotropic or its atoms shift under pressure, and a small one even in sign. The strain energy is roughly what the even swelling would release, and hasn't been taken off.", "known_errors": "We found no sound measurement for this sort of guest and host, so these values are unchecked. In tests, a still finer mesh moved barriers by up to 0.04 eV (3%) in eight cases, harder datasets at 600 eV by up to 0.01 eV (1%) in six, and a self-consistent density by as much in five. The fine mesh's own correction can be 0.2 eV (about 10%), so the path that the coarse one chose may not be quite the lowest. The cell's size wasn't tested. Relaxation volumes come from the coarse mesh, and were up to 12% off for five interstitials, and probably about 20% for copper's vacancy, though one doubtful test gave 50%. A hop that seemed to lie well under the highest had only one single point, which can miss its top.", "host": {"name": "RhAl", "structure": "CsCl type", "space_group": "Pm-3m (221)", "r²SCAN lattice constants, Å": [2.979, 2.979, 2.979], "r²SCAN bulk modulus, under a uniform stretch with no relaxation, GPa": 214, "supercell": "108 sites, about 13 Å or more from their images", "formation energy, eV per atom": {"r²SCAN": -1.17, "r²SCAN+rVV10": -1.16, "PBEsol": -1.09, "RPBE": -1.07}, "r²SCAN mean Bader charges, e": {"Rh": -2.08, "Al": 2.08}}, "traps": "In r²SCAN, the Al vacancy binds this guest by 3.85 eV. In r²SCAN, the Rh vacancy binds this guest by 3.97 eV. With vacancies in equilibrium, r²SCAN has at most about 10^-14 of the guests as interstitials at 400 °C. So a measured diffusivity would be that much lower, unless the guest moves faster with vacancies, which wasn't calculated. Such traps lower the effective diffusivity, but not the steady permeation by interstitials.", "values": {"migration barrier in all three dimensions, eV": {"static": {"r²SCAN": 0.49, "r²SCAN+rVV10": 0.49, "PBEsol": 0.43, "RPBE": 0.41}, "with zero-point energies": {"r²SCAN": 0.42, "r²SCAN+rVV10": 0.43, "PBEsol": 0.37, "RPBE": 0.35}}, "agreement": "r²SCAN, r²SCAN+rVV10, PBEsol and RPBE put the lowest static barrier from 0.41 to 0.49 eV, a spread of 16% of r²SCAN's value.", "diffusivity": {"log₁₀ D, with D in m²/s": {"100 °C": {"r²SCAN": -12.3, "r²SCAN+rVV10": -12.4, "PBEsol": -11.6, "RPBE": -11.4}, "400 °C": {"r²SCAN": -9.6, "r²SCAN+rVV10": -9.6, "PBEsol": -9.2, "RPBE": -9.0}, "800 °C": {"r²SCAN": -8.3, "r²SCAN+rVV10": -8.3, "PBEsol": -8.1, "RPBE": -8.0}}, "activation energy at 400 °C, eV": {"r²SCAN": 0.46, "r²SCAN+rVV10": 0.46, "PBEsol": 0.41, "RPBE": 0.39}, "log₁₀ D₀ at 400 °C, with D₀ in m²/s": {"r²SCAN": -6.1, "r²SCAN+rVV10": -6.1, "PBEsol": -6.1, "RPBE": -6.1}}, "log₁₀ of the permeability, in atoms m⁻¹ s⁻¹": {"under He": {"100 °C": {"r²SCAN": -64.7, "r²SCAN+rVV10": -65.2, "PBEsol": -61.4, "RPBE": -61.9}, "400 °C": {"r²SCAN": -28.2, "r²SCAN+rVV10": -28.4, "PBEsol": -26.3, "RPBE": -26.6}, "800 °C": {"r²SCAN": -11.2, "r²SCAN+rVV10": -11.4, "PBEsol": -10.1, "RPBE": -10.2}}}}, "the lowest form, in r²SCAN": {"form": "The guest lies 1.03 Å from the nearest site, which is one of Al.", "guest's nearest atoms' distances, Å": {"Al": [1.52], "Rh": [1.89]}, "guest's Bader charge, e": -0.17, "guest's Bader volume, Å³": 3.8, "quanta of the guest's vibrations, meV": [55, 55, 136], "relaxation volume, Å³": 9.9, "strain energy of the fixed cell, eV": 0.05, "atoms around the guest (x y z from it, Å)": "Al -0.88 -0.88 -0.88; Rh 1.09 1.09 1.09; Rh 0.93 -2.11 0.93; Rh -2.11 0.93 0.93; Rh 0.93 0.93 -2.11; Al -0.59 -0.59 2.41; Al -0.59 2.41 -0.59; Al 2.41 -0.59 -0.59; Rh -2.08 -2.08 0.89; Rh -2.08 0.89 -2.08; Rh 0.89 -2.08 -2.08; Al 2.40 2.40 -0.60; Al 2.40 -0.60 2.40; Al -0.60 2.40 2.40"}, "the highest saddle for travel in all three dimensions, in r²SCAN": {"on a hop in which": "the guest moves 1.5 Å", "form": "The guest lies 1.63 Å from the nearest site, which is one of Al.", "guest's nearest atoms' distances, Å": {"Al": [1.89, 1.89], "Rh": [1.97, 1.97]}, "guest's Bader charge, e": -0.19, "guest's Bader volume, Å³": 3.9, "quanta of the guest's vibrations across the path, meV": [59, 65], "relaxation volume, Å³": 10.2, "strain energy of the fixed cell, eV": 0.05, "atoms around the guest (x y z from it, Å)": "Al -1.71 0.00 0.82; Al 1.71 0.00 0.82; Rh 0.00 -1.71 -0.97; Rh 0.00 1.71 -0.97; Rh 0.00 1.49 2.16; Rh 0.00 -1.49 2.16; Al 1.48 0.00 -2.32; Al -1.48 0.00 -2.32; Al 1.49 -2.99 0.67; Al -1.49 -2.99 0.67; Al 1.49 2.99 0.67; Al -1.49 2.99 0.67; Rh -2.96 1.48 -0.81; Rh -2.96 -1.48 -0.81; Rh 2.96 1.48 -0.81; Rh 2.96 -1.48 -0.81"}, "path": {"about": "These hops can be repeated without end, with any steps between forms that differ by under 0.35 Å, which are taken to have no barrier and aren't listed. Energies here are r²SCAN's with the quicker settings, which can be 0.1 eV or more off, over form A, which is the lowest. A form with no energy wasn't fully relaxed in DFT, and its shape may be a learned potential's.", "forms": {"A": {"energy, eV": 0.0, "form": "The guest lies 1.03 Å from the nearest site, which is one of Al.", "guest's nearest atoms' distances, Å": {"Al": [1.52], "Rh": [1.89]}}, "B": {"energy, eV": null, "form": "The guest lies 1.25 Å from the nearest site, which is one of Al.", "guest's nearest atoms' distances, Å": {"Al": [1.7], "Rh": [1.97, 1.97]}}, "C": {"energy, eV": 0.02, "form": "The guest lies 1.05 Å from the nearest site, which is one of Al.", "guest's nearest atoms' distances, Å": {"Al": [1.53]}}}, "hops": [{"from": "A", "to": "B", "top, eV": null, "note": "No saddle was shown to join these forms. The path is a learned potential's or a straight one, which DFT checked only by single points."}, {"from": "C", "to": "C", "in which": "the guest moves 1.5 Å", "top, eV": 0.47}, {"from": "B", "to": "A", "top, eV": null, "note": "No saddle was shown to join these forms. The path is a learned potential's or a straight one, which DFT checked only by single points."}]}, "run_times": ["a perfect crystal, relaxed in r²SCAN in VASP, 4 runs (1 to 2 atoms): 44 to 87 s each on 32 vCPUs (AMD EPYC, Intel Xeon).", "a perfect crystal, relaxed in PBEsol in VASP, 3 runs (1 to 2 atoms): 27 to 45 s each on 32 vCPUs (AMD EPYC).", "a perfect crystal, relaxed in RPBE in VASP, 3 runs (1 to 2 atoms): 27 to 59 s each on 32 vCPUs (AMD EPYC).", "a perfect crystal, relaxed in r²SCAN+rVV10 in VASP, 3 runs (1 to 2 atoms): 52 to 92 s each on 32 vCPUs (AMD EPYC).", "a reference gas, relaxed in r²SCAN in VASP, with its vibrations (1 atoms): 48 s on 16 vCPUs (AMD EPYC).", "a reference gas, relaxed in PBEsol in VASP, with its vibrations (1 atoms): 33 s on 16 vCPUs (AMD EPYC).", "a reference gas, relaxed in RPBE in VASP, with its vibrations (1 atoms): 43 s on 16 vCPUs (AMD EPYC).", "a reference gas, relaxed in r²SCAN+rVV10 in VASP, with its vibrations (1 atoms): 65 s on 16 vCPUs (AMD EPYC).", "single points in r²SCAN and r²SCAN+rVV10 in VASP, with Bader charges by critic2, and r²SCAN's levels on the fine mesh, 5 runs (108 to 109 atoms): 2,044 to 5,716 s each on 32 vCPUs (AMD EPYC).", "a PBEsol single point in VASP, on the coarse mesh, 5 runs (108 to 109 atoms): 571 to 939 s each on 16 vCPUs (AMD EPYC, Intel Xeon).", "a RPBE single point in VASP, on the coarse mesh, 5 runs (108 to 109 atoms): 667 to 1,244 s each on 16 vCPUs (AMD EPYC, Intel Xeon).", "a search for forms and paths with the learned potential PET-MAD-S 1.6, which only proposes structures (109 atoms): 1,026 s on 8 vCPUs (AMD EPYC).", "a search for forms and paths with the learned potential PET-OMAD-S 1.0, which only proposes structures (109 atoms): 563 s on 8 vCPUs (AMD EPYC).", "the choice of the next runs, with any further paths from the learned potential PET-MAD-S 1.6, 8 runs: 2 to 378 s each on 4 vCPUs (AMD EPYC, Intel Xeon).", "a r²SCAN single point in VASP, to screen a proposed structure, 12 runs (109 atoms): 317 to 804 s each on 16 vCPUs (AMD EPYC).", "a r²SCAN relaxation in VASP, with the guest's force constants, 3 runs (109 atoms): 1,647 to 3,834 s each on 32 vCPUs (AMD EPYC).", "a r²SCAN search for a saddle in VASP, with the guest's force constants and a descent to its ends, 6 runs (109 atoms): 1,525 to 5,781 s each on 32 vCPUs (AMD EPYC, Intel Xeon).", "a r²SCAN search for a saddle in VASP, from an elastic band, with the guest's force constants and a descent to its ends, 2 runs (109 atoms): 2,161 to 12,320 s each on 32 vCPUs (AMD EPYC).", "PBEsol single points in VASP, with and without spin, 2 runs (109 atoms): 1,049 to 1,358 s each on 16 vCPUs (AMD EPYC)."]}